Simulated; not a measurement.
{"formula": "GaTi3VSe8", "space_group": "R3m", "property": "plasma frequency and Fermi velocity", "method": {"name": "r²SCAN", "program": "The DFT code and BoltzTraP2 26.3.1", "known_error": "In our tests on 28 metals, its plasma frequencies missed the measured ones by 13% in the median and were mostly too high, most of all in the magnets Fe and FeSn, at 1.7 and 2.6 times the measured."}, "notes": ["BoltzTraP2 interpolated the bands from 198 irreducible k-points. The sums over the Fermi surface are at 300 K, without spin–orbit coupling. The plasma frequency is Drude's, unscreened. All electrons are taken to have one mean free path λ, which isn't calculated. Correlations that make electrons heavier are left out.", "These are the figures of the magnetic order that is given, and can change much with that order.", "The remaining notes are on the crystal's structure and ground state.", "r²SCAN can give a metal moments that are too large, or that the real one lacks, and can choose the wrong order."], "caution": "Some of these results are doubtful; see the notes after them.", "values": {"plasma_frequency_eV": 0.67, "rms_fermi_velocity_1e5_m_per_s": 1.41, "resistivity_times_mean_free_path_1e-16_ohm_m2": 168, "lowest_plasma_frequency_eV": 0.58, "highest_plasma_frequency_eV": 0.71, "resistivity_times_mean_free_path_along_best_axis_1e-16_ohm_m2": 155, "resistivity_times_mean_free_path_along_worst_axis_1e-16_ohm_m2": 202, "spin_polarisation_of_current_percent": -100}, "structure": {"cell": {"a": 7.385, "c": 18.069}, "sites": [["Ga", "3a", 0, 0, 0], ["Ti", "9b", 0.1484, 0.8516, 0.4616], ["V", "3a", 0, 0, 0.6036], ["Se", "3a", 0, 0, 0.3698], ["Se", "3a", 0, 0, 0.8649], ["Se", "9b", 0.1517, 0.8483, 0.705], ["Se", "9b", 0.1603, 0.8397, 0.2019]], "relaxed_in": "r²SCAN", "starting_structure": "a guess, made by putting other elements into another crystal's structure, and relaxing or resizing it with learned potentials"}, "ground_state": {"method": "r²SCAN", "program": "dft", "energy_above_hull_meV_per_atom": 0, "magnetic_order": "ferromagnetic", "kind_of_order_is_decided_in_this_method": false}, "notes_on_the_results": {"notes": ["The plasma frequency is 0.71 eV in the ab plane and 0.58 along c, with a root mean square of 0.67.", "The resistivity times λ is 155 × 10⁻¹⁶ Ω m² in the ab plane and 202 along c, with a harmonic mean of 168.", "The mean plasma frequency is 0.00 eV for the majority spin and 0.67 eV for the minority spin, which add in squares. In these sums the two spins have 0.00 and 0.19 states per eV and atom. With one relaxation time, the current's spin polarisation is 100%, in favour of the minority spin.", "In this method it has few carriers, whose number rests on a slight overlap of the bands, so these figures are only rough.", "The remaining notes are on the crystal's structure and ground state.", "The magnetic order is undecided, since the lowest states are too close to rank with confidence.", "The V ions lie on a symmetry axis and, by a rough count from the net moment, may have their d level partly filled. Uniform strains that split it led to no clearly lower state, but no run started from a Jahn–Teller distortion that alternates from ion to ion. So r²SCAN could have missed a gap that needs such a distortion, or an order of the orbitals or charges.", "The ground state's bands, in r²SCAN, touch or overlap only slightly, and that functional can close a real gap."]}, "run_times": {"this_property": ["r²SCAN single point with band energies, 5 runs (13 atoms, 400 k-points, spin-polarised): from 31 s (bands at 44 k-points) to 2.0 min (bands at 320 k-points) on 16 vCPUs (AMD EPYC), summing to 6.4 min.", "BoltzTraP2, band interpolation and Boltzmann transport, 3 runs (13 atoms): from 3 s (7 bands, 44 irreducible k-points) to 3 s (8 bands, 198 irreducible k-points) on 4 vCPUs (AMD EPYC), summing to 9 s.", "Together these used 1.7 vCPU-hours."]}}